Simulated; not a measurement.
{"formula": "CsGd(NH2)4", "space_group": "Cc", "property": "effective masses", "method": {"name": "r²SCAN without spin–orbit coupling or phonons, as the bare bands' conductivity masses, averaged over each edge's carriers at 300 K", "program": "The DFT code and BoltzTraP2 26.3.1", "known_error": "We have no test on magnets or on bands as narrow as its holes', whose masses depend strongly on the functional, and whose real carriers often hop as small polarons."}, "notes": ["A carrier's mass is the harmonic mean over directions.", "The distance to the next band is the least at one k-point, among the states within 0.1 eV of the edge.", "Spin–orbit coupling on its heavy atoms can change the masses markedly.", "The moments are held in their order, which a real crystal may have lost at 300 K. Another order, even of nearly the same energy, can halve or double a heavy mass.", "Coordinates of k are in the reciprocal axes of the conventional cell.", "The remaining notes are on the crystal's structure and ground state.", "The gap in r²SCAN is typically 20 to 30% too narrow, by our tests.", "r²SCAN can choose the wrong magnetic order, or give one to a crystal that really has none."], "values": {"electron_mass_mₑ": 0.48, "electron_masses_by_direction_mₑ": {"at 21° from the normal to the ab plane": 0.5, "across that direction": 0.48}, "electron_density_of_states_mass_mₑ": 0.48, "effective_density_of_conduction_states_at_300_K_per_cm3": 8.2e+18, "conduction_bottom_at": "Γ", "distance_to_the_next_conduction_band_of_its_spin_eV": 1.16, "hole_mass_mₑ": 6.4, "hole_masses_by_direction_mₑ": {"along b": 4.9, "at 9° from the normal to the ab plane": 6.5, "at 9° from a": 8.9}, "hole_density_of_states_mass_mₑ": 7.8, "effective_density_of_valence_states_at_300_K_per_cm3": 5.5e+20, "valence_top_at": "near k = (0.2, 0, 0.2)", "distance_to_the_next_valence_band_of_its_spin_eV": 0.01}, "structure": {"cell": {"a": 7.285, "b": 18.027, "c": 5.877, "beta": 112.59}, "sites": [["Cs", "4a", 0, 0.1918, 0], ["Gd", "4a", -0.0117, 0.4342, 1.0014], ["N", "4a", 0.2115, 0.3469, 0.9339], ["N", "4a", 0.1839, 0.4585, 0.4331], ["N", "4a", 0.29, 0.0408, 0.071], ["N", "4a", 0.2915, 0.1586, 0.5885], ["H", "4a", 0.1809, 0.3135, 0.784], ["H", "4a", 0.1531, 0.0173, 1.0233], ["H", "4a", 0.1438, 0.1594, 0.5559], ["H", "4a", 0.1854, 0.4246, 0.573], ["H", "4a", 0.2813, 0.0726, 0.9234], ["H", "4a", 0.3378, 0.374, 0.9455], ["H", "4a", 0.3257, 0.4776, 0.4851], ["H", "4a", 0.3566, 0.181, 0.7608]], "relaxed_in": "r²SCAN", "starting_structure": "a guess, made by putting other elements into another crystal's structure, and relaxing or resizing it with learned potentials"}, "ground_state": {"method": "r²SCAN", "program": "dft", "energy_above_hull_meV_per_atom": 0, "magnetic_order": "antiferromagnetic"}, "run_times": {"this_property": ["r²SCAN single point with band energies, 6 runs (28 atoms, 120 k-points, spin-polarised): from 49 s (bands at 1 k-point) to 3.9 min (bands at 320 k-points) on 16 vCPUs, summing to 12 min.", "BoltzTraP2, band interpolation and Boltzmann transport (28 atoms, 14 bands, 598 irreducible k-points): 11 s on 4 vCPUs (AMD EPYC).", "Together these used 3.1 vCPU-hours."]}}